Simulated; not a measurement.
{"formula": "PdAuSe4", "space_group": "P2/m", "property": "Bader charges", "method": {"name": "r²SCAN, with Bader's analysis of the density", "program": "our DFT code", "known_error": "In our tests on over 100 crystals, our DFT code's and VASP's mean charges of an element differed by 0.01 e in the median, and by about 0.3 e at most, in perchlorates, where our DFT code's match a calculation with all the electrons."}, "notes": ["Sites are numbered by element in the order of the structure's list, and are given only where an element's atoms differ by 0.05 e or more.", "A Bader charge is not an oxidation state: in a salt it's usually smaller, and in an alloy it also counts how the atoms share the space.", "Our own script averages the atoms' charges, and gives any maximum of the density on a bond between two like atoms of a non-metal or metalloid to those atoms.", "Electrons between the atoms, as in an electride, count as an atom's unless the density has a maximum there.", "The values leave out spin–orbit coupling."], "structure": {"cell": {"a": 4.983, "b": 3.775, "c": 7.233, "beta": 90.93}, "sites": [["Pd", "1a", 0, 0, 0], ["Au", "1f", 0, 0.5, 0.5], ["Se", "2m", 0.21, 0, 0.3225], ["Se", "2n", 0.316, 0.5, 0.8959]], "relaxed_in": "r²SCAN", "starting_structure": "a guess, made by putting other elements into another crystal's structure, and relaxing or resizing it with learned potentials"}, "values": {"mean_charges_e": {"Pd": 0.28, "Au": 0.14, "Se": -0.1}, "charges_of_unlike_sites_e": {"Se1": -0.14, "Se2": -0.07}, "mean_basin_volumes_Å3": {"Pd": 16.3, "Au": 22.9, "Se": 24.2}}, "ground_state": {"method": "r²SCAN", "program": "our DFT code", "energy_above_hull_meV_per_atom": 3, "magnetic_order": "none"}, "run_times": {"this_property": ["Our DFT code, r²SCAN single point with Bader charges (6 atoms, 630 k-points): 38 s on 4 vCPUs (AMD EPYC)."]}}